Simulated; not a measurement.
{"material": "Fm-3m Pd(100) on Pnma LaLuO₃(100)", "family": "metals on semiconductors and insulators", "design": {"substrate": "LaLuO3", "film": "Pd", "fit": 1}, "method": "One abrupt interface between two stoichiometric slabs in vacuum, at 0 K, with the film strained to the substrate. Indices are on the axes of each space group's standard setting. Each crystal was relaxed beforehand in r²SCAN+rVV10 in VASP. The learned potential PET-MAD ranked its faces and endings, and with D3 chose the arrangement, and but for magnetic metals and some other magnets set the film's thinning and inner displacements and each slab's far face, which DFT holds as they are. r²SCAN+rVV10 in our DFT code (PAW, 480 eV, dipole correction) relaxed up to 6 Å on each side of the interface, and the same atoms of each slab alone, for up to three pairs of endings. The values are those of the pair with the highest work of separation less the cost of its two cuts, which is the potential's less what the bare slabs gain in DFT. Band edges are those of the unstrained bulk crystals in HSE06, plus any spin–orbit shift from r²SCAN in VASP, lined up by the atoms' potentials in each slab's middle, and followed to the interface along any field there.", "check_against_measurements": {"summary": "The barriers were compared with published measurements on 249 pairs, whatever face was measured and with a pair's two barriers related by its measured gap, and were 0.45 eV off for electrons and 0.53 for holes (root mean square), with the largest misses on wide gaps. Their differences between two substrates under one metal beat predicting none, though for electrons only narrowly without the gaps of over 5 eV, but those between two metals on one substrate didn't: they were 0.44 eV off against 0.38, though 70% of those measured at 0.2 eV or more had the right sign. The works were compared with those of 62 pairs, mostly from liquid drops on ceramics or glass and then raised by 28% (the median by which the solid metals' calculated surface energies exceed their liquids' measured surface tensions), and were 0.76 J/m² too high on average, most of all on nitrides, SiC and diamond, and their differences were worse than predicting none (1.04 against 0.54 J/m²). The dipole is unchecked. Where two metals' barriers were calculated to differ by 0.65 eV or more, the measured difference was typically a third of that, so a ranking of metals is the calculation's, and may not hold in real contacts. The 25 electron barriers that were calculated at 0.6 eV or less, with 1.5 eV or more for holes, were 0.5 eV too low on average. About a fifth of the library was added after this comparison: most of its magnets, ordered alloys and semimetals, every crystal of over 24 atoms, and those with Pr, Nd or a noble gas. Eleven electron barriers with those metals, seven of them Cr's, were then 0.77 eV off, or 0.43 without Cr on BN, which was 2.2 eV too low. Three more were stopped unfinished.", "properties": {"electron barrier": {"bar": "missed, with an error in a change of substrate of 0.63 eV, against a bar of 0.40 and 1.31 for predicting no change", "least_change_taken_as_resolved": "0.65 eV"}, "hole barrier": {"bar": "missed, with an error in a change of substrate of 0.80 eV, against a bar of 0.40 and 1.71 for predicting no change", "least_change_taken_as_resolved": "0.8 eV"}}, "failed": {"a barrier's change between two metals on one substrate": "an error of 0.44 eV, against a bar of 0.40 and 0.38 for predicting no change", "work of separation": "an error in a change of 1.04 J/m², against a bar of 0.45 and 0.54 for predicting no change"}}, "known_limit": "Against measurements of liquid metals on crystals with a gap, this method's works of separation did worse than predicting no change. They are those of ideal, clean faces, and can be many times the measured ones, above all on diamond, SiC and nitrides. Where our DFT code holds a lanthanide's 4f shell in the core, it uses pslibrary's PAW files with an added f projector. That projector was set by agreement with VASP, so a repeat in VASP isn't wholly independent.", "warnings": ["The 4f electrons of Lu are held in the core, as for a trivalent atom, by pslibrary's PAW files with an added f projector that was set by agreement with VASP.", "Nothing tests how far the two crystals would react in time, or whether this interface could be grown. Other faces, endings or oxygen contents can give very different values."], "substrate": {"formula": "LaLuO3", "space_group": "Pnma", "lattice_lengths_A": [5.956, 8.295, 5.778], "face": "(100)", "cells_in_the_ending": 1, "outer_planes_before_relaxing": "O₂, LaLu₂O at 1.0 Å, LaO at 1.5 Å, O₂ at 2.3 Å", "on_the_relaxed_bare_face": "each element's outermost atom lies at a depth of 0.0 Å for O, 0.7 Å for La and 0.9 Å for Lu", "hse06_gap_eV": 6.56, "r2scan_rvv10_gap_without_spin_orbit_coupling_eV": 5.11, "spin_orbit_coupling_included": true, "bare_ionisation_energy_eV": 6.6, "bare_electron_affinity_eV": 0.04}, "film": {"formula": "Pd", "space_group": "Fm-3m", "lattice_lengths_A": [3.897, 3.897, 3.897], "face": "(100)", "cells_in_the_ending": 1, "outer_planes_before_relaxing": "Pd, Pd at 1.9 Å", "note": "The lattice lengths are the unstrained crystal's, and the bare levels the strained film's.", "bare_work_function_eV": 5.1}, "fit": "6 cells of Pd(100) on 1 of LaLuO₃(100), with [011] along [001], in 47.9 Å² and 106 atoms; the film is strained by +4.8% and +0.3% in the plane and −4.1% along its normal", "values": {"electron_barrier_eV": 3.72, "hole_barrier_eV": 2.83, "work_of_separation_J_per_m2": 1.69, "shortest_distance_across_A": 2.03, "interface_dipole_eV": 1.34}, "standard_errors": {}, "definitions": {"electron_barrier_eV": "The substrate's conduction edge less the Fermi level.", "hole_barrier_eV": "The Fermi level less the substrate's valence edge.", "work_of_separation_J_per_m2": "The energy to part the interface into two relaxed slabs, with the film still strained.", "shortest_distance_across_A": "The shortest distance between an atom of the substrate and one of the film.", "interface_dipole_eV": "How far joining raises the film's levels against the substrate's, from where a common vacuum level puts them."}, "search": ["the learned potential PET-MAD, with D3's dispersion, relaxed 32 placings, and has a work of separation of 1.76 J/m² for this one", "LaLuO₃ ends, before relaxing and in one cell of its face, in O₂, LaLu₂O at 1.0 Å, LaO at 1.5 Å, O₂ at 2.3 Å"], "other_endings": [], "bonding": "shortest distance across 2.03 Å (Pd–O, the film's atom first); contacts within 1.17 times their covalent radii and 0.7 Å of both atoms' shortest: Pd–O 8.3 per nm² at 2.03–2.29 Å, Pd–Lu 4.2 per nm² at 2.95–3.04 Å, Pd–La 4.2 per nm² at 3.23–3.55 Å", "structure": {"cell_A": [[5.778, 0.0, 0.0], [0.0, 8.295, 0.0], [0.0, 0.0, 44.8]], "symbols": "O O La O Lu Lu O La O O O O La O Lu Lu O La O O O O La O Lu Lu O La O O O O La O Lu Lu O La O O O O La O Lu Lu O La O O O O La O Lu Lu O La O O O O La O Lu Lu O La O O Pd Pd Pd Pd Pd Pd Pd Pd Pd Pd Pd Pd Pd Pd Pd Pd Pd Pd Pd Pd Pd Pd Pd Pd Pd Pd Pd Pd Pd Pd Pd Pd Pd Pd Pd Pd", "substrate_atoms": 70, "positions_from_the_learned_potential_A": [[3.69, 4.01, 7.09], [3.69, 0.13, 7.09], [2.97, 6.22, 7.73], [0.62, 2.07, 7.63], [5.63, 0.1, 7.99], [5.63, 4.05, 7.99], [5.24, 6.22, 8.14], [2.86, 2.08, 8.09], [1.67, 4.7, 9.13], [1.67, 7.74, 9.13], [4.71, 3.67, 9.81], [4.71, 0.48, 9.81], [0.13, 6.22, 10.58], [2.21, 2.07, 10.59], [2.87, 0.0, 10.89], [2.87, 4.14, 10.89], [3.55, 6.22, 11.15], [5.71, 2.07, 11.25], [1.13, 4.66, 12.1], [1.13, 7.78, 12.1], [4.02, 3.64, 12.73], [4.02, 0.51, 12.73], [2.81, 6.22, 13.61], [0.67, 2.07, 13.62], [0.0, 0.0, 13.9], [0.0, 4.15, 13.9], [5.1, 6.22, 14.18], [2.97, 2.07, 14.19], [1.76, 4.66, 15.08], [1.76, 7.78, 15.08], [4.65, 3.64, 15.71], [4.65, 0.51, 15.71], [0.08, 6.22, 16.59], [2.22, 2.07, 16.6], [2.89, 0.0, 16.88], [2.89, 4.15, 16.88], [3.56, 6.22, 17.16], [5.7, 2.07, 17.17], [1.13, 4.66, 18.06], [1.13, 7.78, 18.06], [4.02, 3.64, 18.68], [4.02, 0.51, 18.68], [2.81, 6.22, 19.57], [0.67, 2.07, 19.58], [0.0, 0.0, 19.86], [0.0, 4.15, 19.86], [5.1, 6.22, 20.14], [2.97, 2.07, 20.15], [1.76, 4.66, 21.03], [1.76, 7.78, 21.03], [4.63, 3.64, 21.63], [4.61, 0.54, 21.6], [0.09, 6.21, 22.57], [2.23, 2.08, 22.58], [2.9, 0.0, 22.84], [2.9, 4.15, 22.84], [3.56, 6.22, 23.08], [5.67, 2.07, 23.15], [1.13, 4.66, 24.05], [1.09, 7.78, 23.98], [4.1, 3.68, 24.6], [4.14, 0.53, 24.55], [2.86, 6.19, 25.5], [0.61, 2.08, 25.45], [0.06, 8.28, 25.85], [0.05, 4.16, 25.9], [5.13, 6.22, 26.06], [2.91, 2.07, 25.97], [2.02, 4.37, 26.8], [2.11, 8.13, 26.53], [0.31, 4.45, 37.71], [4.64, 5.83, 35.87], [0.31, 4.45, 34.02], [4.64, 5.83, 32.19], [0.27, 4.47, 30.31], [4.68, 5.85, 28.29], [0.31, 1.68, 37.71], [4.64, 3.06, 35.87], [0.31, 1.68, 34.02], [4.64, 3.07, 32.17], [0.32, 1.67, 30.32], [4.63, 3.04, 28.42], [0.31, 7.21, 37.71], [4.64, 0.3, 35.87], [0.31, 7.21, 34.02], [4.64, 0.3, 32.17], [0.3, 7.19, 30.31], [4.62, 0.33, 28.47], [3.2, 4.45, 37.71], [1.75, 5.83, 35.87], [3.2, 4.45, 34.02], [1.76, 5.82, 32.16], [3.24, 4.47, 30.29], [1.76, 5.85, 28.45], [3.2, 1.68, 37.71], [1.75, 3.06, 35.87], [3.2, 1.68, 34.02], [1.75, 3.07, 32.16], [3.19, 1.69, 30.33], [1.7, 3.04, 28.5], [3.2, 7.21, 37.71], [1.75, 0.3, 35.87], [3.2, 7.21, 34.02], [1.75, 0.29, 32.18], [3.22, 7.2, 30.31], [1.71, 0.3, 28.46]], "relaxed_positions_A": [[3.69, 4.01, 7.09], [3.69, 0.13, 7.09], [2.97, 6.22, 7.73], [0.62, 2.07, 7.63], [5.63, 0.1, 7.99], [5.63, 4.05, 7.99], [5.24, 6.22, 8.14], [2.86, 2.08, 8.09], [1.67, 4.7, 9.13], [1.67, 7.74, 9.13], [4.71, 3.67, 9.81], [4.71, 0.48, 9.81], [0.13, 6.22, 10.58], [2.21, 2.07, 10.59], [2.87, 0.0, 10.89], [2.87, 4.14, 10.89], [3.55, 6.22, 11.15], [5.71, 2.07, 11.25], [1.13, 4.66, 12.1], [1.13, 7.78, 12.1], [4.02, 3.64, 12.73], [4.02, 0.51, 12.73], [2.81, 6.22, 13.61], [0.67, 2.07, 13.62], [0.0, 0.0, 13.9], [0.0, 4.15, 13.9], [5.1, 6.22, 14.18], [2.97, 2.07, 14.19], [1.76, 4.66, 15.08], [1.76, 7.78, 15.08], [4.65, 3.64, 15.71], [4.65, 0.51, 15.71], [0.08, 6.22, 16.59], [2.22, 2.07, 16.6], [2.89, 0.0, 16.88], [2.89, 4.15, 16.88], [3.56, 6.22, 17.16], [5.7, 2.07, 17.17], [1.13, 4.66, 18.06], [1.13, 7.78, 18.06], [4.02, 3.64, 18.68], [4.02, 0.51, 18.68], [2.81, 6.22, 19.57], [0.67, 2.07, 19.58], [0.0, 0.0, 19.86], [0.0, 4.15, 19.86], [5.1, 6.22, 20.14], [2.97, 2.07, 20.15], [1.76, 4.66, 21.03], [1.76, 7.78, 21.03], [4.63, 3.65, 21.64], [4.62, 0.52, 21.62], [0.08, 6.21, 22.55], [2.25, 2.08, 22.63], [2.9, -0.01, 22.83], [2.9, 4.15, 22.83], [3.56, 6.22, 23.09], [5.68, 2.07, 23.12], [1.14, 4.66, 24.05], [1.11, 7.78, 23.99], [4.09, 3.7, 24.62], [4.13, 0.5, 24.57], [2.87, 6.19, 25.5], [0.58, 2.08, 25.46], [0.06, 8.27, 25.82], [0.06, 4.16, 25.86], [5.15, 6.22, 26.08], [2.89, 2.07, 25.93], [2.0, 4.37, 26.77], [2.08, 8.13, 26.54], [0.33, 4.47, 37.74], [4.66, 5.85, 35.9], [0.32, 4.47, 34.05], [4.66, 5.86, 32.22], [0.28, 4.49, 30.36], [4.7, 5.88, 28.29], [0.33, 1.71, 37.74], [4.66, 3.09, 35.9], [0.32, 1.71, 34.05], [4.65, 3.09, 32.21], [0.35, 1.71, 30.35], [4.65, 3.08, 28.44], [0.33, 7.24, 37.74], [4.66, 0.32, 35.9], [0.32, 7.24, 34.05], [4.66, 0.32, 32.19], [0.33, 7.21, 30.34], [4.65, 0.36, 28.49], [3.22, 4.47, 37.74], [1.77, 5.85, 35.9], [3.21, 4.47, 34.05], [1.78, 5.85, 32.19], [3.26, 4.49, 30.32], [1.77, 5.85, 28.49], [3.22, 1.71, 37.74], [1.77, 3.09, 35.9], [3.21, 1.71, 34.05], [1.77, 3.1, 32.19], [3.19, 1.71, 30.36], [1.69, 3.07, 28.51], [3.22, 7.24, 37.74], [1.77, 0.32, 35.9], [3.21, 7.24, 34.05], [1.78, 0.32, 32.2], [3.24, 7.22, 30.33], [1.72, 0.32, 28.48]], "largest_force_eV_per_A": 0.058}, "run_times": ["structure search with the learned potential PET-MAD and D3 (106 atoms): 152 s on 16 vCPUs (AMD EPYC).", "r²SCAN+rVV10 potentials and edges of a bulk crystal in our DFT code (20 atoms): 13 s on 16 vCPUs (AMD EPYC).", "HSE06 band edges of a bulk crystal in our DFT code (20 atoms): 108 s on 60 vCPUs (AMD EPYC).", "r²SCAN+rVV10 relaxation of a slab in our DFT code, 2 runs (70 to 106 atoms): 264 to 1,750 s each on 16 vCPUs (AMD EPYC).", "r²SCAN+rVV10 single point of a slab in our DFT code, 2 runs (70 to 106 atoms): 274 to 1,068 s each on 16 vCPUs (AMD EPYC).", "r²SCAN+rVV10 relaxation of a slab in our DFT code (36 atoms): 38 s on 16 vCPUs (AMD EPYC).", "r²SCAN+rVV10 single point of a slab in our DFT code (36 atoms): 49 s on 16 vCPUs (AMD EPYC)."]}